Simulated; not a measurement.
{"formula": "Ba5CmO6", "space_group": "C2/m", "property": "Bader charges", "method": {"name": "r²SCAN, with Bader's analysis of the density", "program": "our DFT code", "known_error": "In our tests on over 100 crystals, our DFT code's and VASP's mean charges of an element differed by 0.01 e in the median, and by about 0.3 e at most, in perchlorates, where our DFT code's match a calculation with all the electrons."}, "notes": ["A Bader charge is not an oxidation state: in a salt it's usually smaller, and in an alloy it also counts how the atoms share the space.", "Our own script averages the atoms' charges, and gives any maximum of the density on a bond between two like atoms of a non-metal or metalloid to those atoms.", "Electrons between the atoms, as in an electride, count as an atom's unless the density has a maximum there.", "The values leave out spin–orbit coupling.", "The remaining notes are on the crystal's structure and ground state.", "Nearly all the compounds of Cm from which the hull is built are copies of like elements' compounds, so a missing competing phase is likelier than usual.", "Without a U, r²SCAN can turn an insulating oxide or halide with moments into a metal.", "r²SCAN can choose the wrong magnetic order in a metal."], "caution": "The crystal's structure or ground state is in some doubt; see the notes after the results.", "structure": {"cell": {"a": 6.653, "b": 11.54, "c": 6.618, "beta": 109.4}, "sites": [["Ba", "2a", 0, 0, 0], ["Ba", "4g", 0, 0.334, 0], ["Ba", "4h", 0, 0.167, 0.5], ["Cm", "2d", 0, 0.5, 0.5], ["O", "4i", 0.2803, 0, 0.7322], ["O", "8j", 0.224, 0.3521, 0.7261]], "relaxed_in": "r²SCAN", "starting_structure": "a guess, made by putting other elements into another crystal's structure, with its cell estimated from like compounds, by learned potentials and a fit to DFT's volumes"}, "values": {"mean_charges_e": {"Ba": 1.36, "Cm": 1.97, "O": -1.47}, "mean_basin_volumes_Å3": {"Ba": 25.0, "Cm": 18.3, "O": 16.0}}, "ground_state": {"method": "r²SCAN", "program": "our DFT code", "energy_above_hull_meV_per_atom": 15, "magnetic_order": "antiferromagnetic", "kind_of_order_is_decided_in_this_method": false}, "notes_on_the_results": {"notes": ["The remaining notes are on the crystal's structure and ground state.", "The magnetic order is undecided, since the lowest states are too close to rank with confidence.", "The ground state's Fermi level lies about 0.7 eV above a gap of about 1.9 eV, with 2 electrons between them for every 24 atoms."]}, "run_times": {"this_property": ["Our DFT code, r²SCAN single point with Bader charges (24 atoms, 256 k-points, spin-polarised): 2.8 min on 16 vCPUs (Intel Xeon)."]}}